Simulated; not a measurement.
{"material": "Cmc2₁ SrBi₂Ta₂O₉(100) on I-4 ZnGa₂Se₄(100)", "family": "junctions of semiconductors and insulators", "design": {"substrate": "ZnGa2Se4", "film": "SrBi2Ta2O9", "fit": 1}, "method": "One abrupt interface between two stoichiometric slabs in vacuum, at 0 K, with the film strained to the substrate. Indices are on the axes of each space group's standard setting. Each crystal was relaxed beforehand in r²SCAN+rVV10 in VASP. The learned potential PET-MAD ranked its faces and endings, and with D3 chose the arrangement, and but for magnetic metals and some other magnets set the film's thinning and inner displacements and each slab's far face, which DFT holds as they are. r²SCAN+rVV10 in our DFT code (PAW, 480 eV, dipole correction) relaxed up to 6 Å on each side of the interface, and the same atoms of each slab alone, for up to three pairs of endings. The values are those of the pair with the highest work of separation less the cost of its two cuts, which is the potential's less what the bare slabs gain in DFT. Band edges are those of the unstrained bulk crystals in HSE06, plus any spin–orbit shift from r²SCAN in VASP, lined up by the atoms' potentials in each slab's middle, and followed to the interface along any field there.", "check_against_measurements": {"summary": "The valence offsets were compared with published measurements on 103 pairs, whatever face was measured, and the conduction offsets on 40, many of them derived from measured gaps. They were 0.91 and 0.93 eV off (root mean square). Half of the valence offsets were within 0.38 eV, but 19 missed by over 1 eV, and the worst by 3.9 eV. Sorted afterwards, those with a face that is said to be made neutral by a partly filled plane, or with a warning of a field, did no better than predicting no change, and those with a gap of over 6 eV were about 1.2 eV off. The work and the dipole are unchecked. About a fifth of the library was added after this comparison: most of its magnets, ordered alloys and semimetals, every crystal of over 24 atoms, and those with Pr, Nd or a noble gas.", "properties": {"valence offset": {"bar": "missed, with a mean error in a change of 0.92 eV, against a bar of 0.35 and 1.76 for predicting no change", "least_change_taken_as_resolved": "0.95 eV"}, "conduction offset": {"bar": "missed, with a mean error in a change of 0.70 eV, against a bar of 0.35 and 1.42 for predicting no change", "least_change_taken_as_resolved": "0.95 eV"}}}, "known_limit": "Our DFT code often warns that a k-mesh, which is shifted off Γ, lacks the crystal's symmetry. For 107 bulk crystals with that warning, the HSE06 gaps were within 0.1 eV of VASP's. Its effect on the slabs is untested.", "warnings": ["Only those faces of SrBi₂Ta₂O₉ that have small cells were tried, so it may have one of lower energy.", "Nothing tests how far the two crystals would react in time, or whether this interface could be grown. Other faces, endings or oxygen contents can give very different values."], "caution": "Some of these results are doubtful; see the notes after them.", "substrate": {"formula": "ZnGa2Se4", "space_group": "I-4", "lattice_lengths_A": [5.533, 5.533, 10.876], "face": "(100)", "cells_in_the_ending": 1, "outer_planes_before_relaxing": "Se₂, ZnGa₂ at 1.5 Å, Se₄ at 2.9 Å (the cut goes through a plane of Se₄, and leaves it partly filled, with Se₂)", "on_the_relaxed_bare_face": "each element's outermost atom lies at a depth of 0.0 Å for Se, 1.3 Å for Ga and 1.8 Å for Zn", "hse06_gap_eV": 2.43, "r2scan_rvv10_gap_without_spin_orbit_coupling_eV": 2.05, "spin_orbit_coupling_included": true, "bare_ionisation_energy_eV": 6.77, "bare_electron_affinity_eV": 4.34}, "film": {"formula": "SrBi2Ta2O9", "space_group": "Cmc2_1", "lattice_lengths_A": [24.755, 5.533, 5.518], "face": "(100)", "cells_in_the_ending": 1, "outer_planes_before_relaxing": "O₂, Bi₂ at 1.3 Å, O₂ at 2.3 Å (the cut goes through a plane of O₄, and leaves it partly filled, with O₂)", "on_the_relaxed_bare_face": "each element's outermost atom lies at a depth of 0.0 Å for O, 1.1 Å for Bi, 4.2 Å for Ta and 6.3 Å for Sr", "note": "The lattice lengths are the unstrained crystal's, and the bare levels the strained film's.", "hse06_gap_eV": 3.74, "r2scan_rvv10_gap_without_spin_orbit_coupling_eV": 2.9, "spin_orbit_coupling_included": true, "bare_ionisation_energy_eV": 8.55, "bare_electron_affinity_eV": 4.81}, "fit": "2 cells of SrBi₂Ta₂O₉(100) on 1 of ZnGa₂Se₄(100), with [010] along [010], in 60.2 Å² and 161 atoms; the film is strained by +0.0% and −1.5% in the plane and +0.8% along its normal", "values": {"valence_offset_eV": -2.37, "conduction_offset_eV": -1.06, "work_of_separation_J_per_m2": 0.79, "shortest_distance_across_A": 1.92, "interface_dipole_eV": -0.59, "alignment": "staggered (type II), with the lower conduction edge in SrBi₂Ta₂O₉ and the higher valence edge in ZnGa₂Se₄"}, "standard_errors": {}, "definitions": {"valence_offset_eV": "The film's valence edge less the substrate's.", "conduction_offset_eV": "The film's conduction edge less the substrate's.", "work_of_separation_J_per_m2": "The energy to part the interface into two relaxed slabs, with the film still strained.", "shortest_distance_across_A": "The shortest distance between an atom of the substrate and one of the film.", "interface_dipole_eV": "How far joining raises the film's levels against the substrate's, from where a common vacuum level puts them."}, "search": ["the learned potential PET-MAD, with D3's dispersion, relaxed 32 placings, and has a work of separation of 0.80 J/m² for this one", "ZnGa₂Se₄ ends, before relaxing and in one cell of its face, in Se₂, ZnGa₂ at 1.5 Å, Se₄ at 2.9 Å (the cut goes through a plane of Se₄, and leaves it partly filled, with Se₂)", "SrBi₂Ta₂O₉ ends, before relaxing and in one cell of its face, in O₂, Bi₂ at 1.3 Å, O₂ at 2.3 Å (the cut goes through a plane of O₄, and leaves it partly filled, with O₂)"], "other_endings": [], "bonding": "shortest distance across 1.92 Å (O–Ga, the film's atom first); contacts within 1.17 times their covalent radii and 0.7 Å of both atoms' shortest: O–Ga 3.3 per nm² at 1.92–2.01 Å, O–Zn 1.7 per nm² at 2.02 Å, Bi–Se 6.6 per nm² at 2.75–3.02 Å", "structure": {"cell_A": [[5.533, 0.0, 0.0], [0.0, 10.876, 0.0], [0.0, 0.0, 60.48]], "symbols": "Se Se Zn Ga Ga Se Se Se Se Zn Ga Ga Se Se Se Se Zn Ga Ga Se Se Se Se Zn Ga Ga Se Se Se Se Zn Ga Ga Se Se Se Se Zn Ga Ga Se Se Se Se Zn Ga Ga Se Se O O Bi Bi O O Ta Ta O O O O Sr Sr O O O O O O Ta Ta O O Bi Bi O O O O Bi Bi O O Ta Ta O O O O Sr Sr O O O O Ta Ta O O O O Bi Bi O O O O Bi Bi O O Ta Ta O O O O Sr Sr O O O O O O Ta Ta O O Bi Bi O O O O Bi Bi O O Ta Ta O O O O Sr Sr O O O O Ta Ta O O O O Bi Bi O O", "substrate_atoms": 49, "positions_from_the_learned_potential_A": [[1.45, 1.27, 7.77], [4.11, 4.16, 7.87], [0.33, 0.43, 9.61], [5.2, 5.01, 9.7], [2.74, 2.65, 9.12], [4.11, 6.92, 10.64], [1.46, 9.43, 10.68], [1.4, 3.94, 10.83], [4.12, 1.5, 10.84], [2.76, 5.48, 12.15], [2.79, 10.86, 12.13], [0.01, 8.17, 12.15], [1.34, 1.43, 13.45], [4.23, 4.01, 13.48], [4.06, 9.43, 13.59], [1.44, 6.89, 13.62], [0.0, 0.0, 14.92], [0.0, 5.44, 14.92], [2.77, 2.72, 14.92], [4.1, 6.89, 16.21], [1.47, 9.43, 16.25], [1.29, 3.99, 16.36], [4.2, 1.45, 16.39], [2.77, 5.44, 17.68], [2.77, 0.0, 17.68], [0.0, 8.16, 17.68], [1.33, 1.45, 18.98], [4.24, 3.99, 19.01], [4.06, 9.43, 19.12], [1.44, 6.89, 19.16], [0.0, 0.0, 20.45], [0.0, 5.44, 20.45], [2.77, 2.72, 20.45], [4.1, 6.86, 21.81], [1.45, 9.35, 21.75], [1.34, 4.04, 21.88], [4.19, 1.42, 21.89], [2.76, 5.48, 23.34], [2.74, 10.81, 23.14], [0.01, 8.13, 23.28], [1.17, 1.45, 24.17], [4.4, 3.9, 24.43], [4.09, 9.48, 24.66], [1.3, 6.81, 24.85], [0.15, 10.78, 26.13], [5.44, 5.07, 26.3], [2.81, 2.47, 25.57], [2.12, 4.3, 27.0], [2.45, 0.49, 27.02], [2.91, 6.58, 52.71], [2.17, 3.86, 52.71], [3.5, 2.77, 51.62], [1.58, 5.49, 51.62], [3.29, 5.14, 50.29], [1.79, 7.85, 50.29], [3.89, 5.17, 48.5], [1.19, 7.89, 48.5], [5.23, 3.7, 48.57], [5.39, 6.42, 48.57], [2.6, 6.55, 48.02], [2.49, 3.83, 48.02], [1.15, 5.21, 46.41], [3.94, 7.93, 46.41], [0.92, 7.84, 46.41], [4.16, 5.12, 46.41], [2.44, 3.87, 44.69], [2.63, 6.58, 44.69], [5.44, 6.36, 44.3], [5.17, 3.64, 44.29], [1.18, 7.89, 44.29], [3.92, 5.17, 44.29], [1.51, 7.81, 42.44], [3.58, 5.11, 42.44], [1.37, 5.49, 41.44], [3.82, 2.77, 41.41], [5.39, 6.72, 40.2], [5.28, 3.99, 40.19], [2.51, 3.99, 40.15], [2.62, 6.72, 40.14], [1.06, 2.76, 38.93], [4.14, 5.5, 38.89], [0.81, 5.12, 37.9], [4.27, 7.81, 37.9], [1.15, 5.17, 36.05], [3.94, 7.89, 36.05], [2.4, 3.64, 36.05], [2.68, 6.36, 36.04], [5.4, 6.58, 35.65], [5.21, 3.87, 35.65], [3.92, 5.21, 33.93], [1.17, 7.93, 33.93], [3.69, 7.84, 33.93], [1.39, 5.12, 33.93], [5.22, 3.86, 32.28], [5.38, 6.57, 32.29], [3.96, 7.87, 31.85], [1.14, 5.15, 31.85], [2.65, 6.39, 31.78], [2.42, 3.68, 31.83], [4.45, 7.83, 29.99], [0.61, 5.15, 30.01], [4.08, 4.91, 29.22], [0.86, 2.42, 28.69], [4.92, 3.74, 27.71], [4.83, 6.33, 27.6], [2.91, 1.14, 52.71], [2.17, 9.3, 52.71], [3.5, 8.21, 51.62], [1.58, 0.05, 51.62], [3.29, 10.58, 50.29], [1.79, 2.42, 50.29], [3.89, 10.6, 48.5], [1.19, 2.45, 48.5], [5.23, 9.14, 48.57], [5.39, 0.98, 48.57], [2.6, 1.11, 48.02], [2.49, 9.27, 48.02], [1.15, 10.65, 46.41], [3.94, 2.49, 46.41], [0.92, 2.4, 46.41], [4.16, 10.56, 46.41], [2.44, 9.31, 44.69], [2.63, 1.14, 44.69], [5.44, 0.92, 44.3], [5.17, 9.08, 44.29], [1.18, 2.45, 44.29], [3.92, 10.61, 44.29], [1.51, 2.37, 42.44], [3.58, 10.55, 42.44], [1.37, 0.06, 41.44], [3.82, 8.2, 41.41], [5.39, 1.28, 40.2], [5.28, 9.43, 40.19], [2.51, 9.42, 40.15], [2.62, 1.28, 40.14], [1.06, 8.2, 38.93], [4.14, 0.06, 38.89], [0.81, 10.56, 37.9], [4.27, 2.37, 37.9], [1.15, 10.61, 36.05], [3.94, 2.45, 36.05], [2.4, 9.08, 36.05], [2.68, 0.92, 36.04], [5.4, 1.14, 35.65], [5.21, 9.3, 35.65], [3.92, 10.65, 33.93], [1.17, 2.49, 33.93], [3.69, 2.4, 33.93], [1.39, 10.56, 33.93], [5.23, 9.3, 32.24], [5.4, 1.14, 32.2], [3.94, 2.43, 31.86], [1.16, 10.58, 31.8], [2.67, 0.94, 31.82], [2.45, 9.09, 31.8], [4.26, 2.58, 30.0], [0.81, 10.58, 29.97], [4.18, 10.65, 29.03], [0.51, 7.76, 28.56], [5.08, 9.31, 27.62], [5.13, 1.08, 27.67]], "relaxed_positions_A": [[1.45, 1.27, 7.77], [4.11, 4.16, 7.87], [0.33, 0.43, 9.61], [5.2, 5.01, 9.7], [2.74, 2.65, 9.12], [4.11, 6.92, 10.64], [1.46, 9.43, 10.68], [1.4, 3.94, 10.83], [4.12, 1.5, 10.84], [2.76, 5.48, 12.15], [2.79, 10.86, 12.13], [0.01, 8.17, 12.15], [1.34, 1.43, 13.45], [4.23, 4.01, 13.48], [4.06, 9.43, 13.59], [1.44, 6.89, 13.62], [0.0, 0.0, 14.92], [0.0, 5.44, 14.92], [2.77, 2.72, 14.92], [4.1, 6.89, 16.21], [1.47, 9.43, 16.25], [1.29, 3.99, 16.36], [4.2, 1.45, 16.39], [2.77, 5.44, 17.68], [2.77, 0.0, 17.68], [0.0, 8.16, 17.68], [1.33, 1.45, 18.98], [4.24, 3.99, 19.01], [4.06, 9.43, 19.12], [1.44, 6.89, 19.16], [0.0, 0.0, 20.45], [0.0, 5.44, 20.45], [2.77, 2.72, 20.45], [4.1, 6.86, 21.81], [1.46, 9.34, 21.74], [1.34, 4.04, 21.88], [4.18, 1.42, 21.89], [2.75, 5.48, 23.34], [2.74, 10.81, 23.14], [0.01, 8.13, 23.28], [1.15, 1.46, 24.15], [4.41, 3.9, 24.42], [4.09, 9.48, 24.67], [1.29, 6.82, 24.86], [0.14, 10.83, 26.08], [5.43, 5.06, 26.29], [2.81, 2.48, 25.55], [2.12, 4.31, 26.99], [2.45, 0.51, 27.01], [2.91, 6.58, 52.73], [2.17, 3.85, 52.73], [3.51, 2.77, 51.64], [1.58, 5.49, 51.64], [3.3, 5.13, 50.32], [1.8, 7.85, 50.32], [3.9, 5.16, 48.52], [1.2, 7.88, 48.52], [5.23, 3.7, 48.6], [5.39, 6.42, 48.59], [2.6, 6.55, 48.05], [2.49, 3.83, 48.05], [1.16, 5.21, 46.43], [3.95, 7.92, 46.43], [0.92, 7.83, 46.43], [4.16, 5.12, 46.43], [2.45, 3.86, 44.71], [2.64, 6.58, 44.71], [5.45, 6.35, 44.32], [5.17, 3.63, 44.31], [1.18, 7.89, 44.31], [3.92, 5.17, 44.32], [1.51, 7.81, 42.46], [3.59, 5.11, 42.46], [1.37, 5.49, 41.46], [3.83, 2.76, 41.44], [5.39, 6.71, 40.22], [5.28, 3.98, 40.22], [2.51, 3.98, 40.17], [2.63, 6.72, 40.16], [1.06, 2.76, 38.95], [4.14, 5.5, 38.92], [0.82, 5.12, 37.93], [4.28, 7.8, 37.92], [1.16, 5.16, 36.07], [3.95, 7.89, 36.07], [2.41, 3.64, 36.08], [2.68, 6.36, 36.07], [5.4, 6.57, 35.67], [5.22, 3.86, 35.68], [3.92, 5.21, 33.95], [1.18, 7.92, 33.95], [3.69, 7.83, 33.96], [1.39, 5.12, 33.95], [5.23, 3.86, 32.3], [5.38, 6.57, 32.31], [3.96, 7.87, 31.86], [1.13, 5.15, 31.86], [2.65, 6.38, 31.81], [2.42, 3.67, 31.85], [4.45, 7.8, 30.0], [0.61, 5.16, 30.03], [4.08, 4.91, 29.21], [0.88, 2.42, 28.69], [4.93, 3.75, 27.72], [4.82, 6.33, 27.6], [2.91, 1.14, 52.73], [2.17, 9.29, 52.73], [3.51, 8.2, 51.64], [1.58, 0.05, 51.64], [3.3, 10.57, 50.32], [1.8, 2.41, 50.32], [3.9, 10.6, 48.52], [1.2, 2.44, 48.52], [5.23, 9.14, 48.6], [5.39, 0.98, 48.59], [2.6, 1.11, 48.05], [2.49, 9.27, 48.05], [1.16, 10.65, 46.43], [3.95, 2.49, 46.43], [0.92, 2.39, 46.43], [4.16, 10.55, 46.43], [2.45, 9.3, 44.71], [2.64, 1.14, 44.71], [5.45, 0.92, 44.32], [5.17, 9.07, 44.31], [1.18, 2.45, 44.31], [3.92, 10.6, 44.32], [1.51, 2.37, 42.46], [3.59, 10.55, 42.46], [1.37, 0.05, 41.46], [3.83, 8.2, 41.44], [5.39, 1.28, 40.22], [5.28, 9.42, 40.22], [2.51, 9.42, 40.17], [2.63, 1.28, 40.16], [1.06, 8.19, 38.95], [4.14, 0.06, 38.92], [0.82, 10.56, 37.93], [4.28, 2.36, 37.92], [1.16, 10.6, 36.07], [3.95, 2.45, 36.07], [2.41, 9.07, 36.08], [2.68, 0.92, 36.07], [5.4, 1.14, 35.67], [5.22, 9.3, 35.68], [3.92, 10.65, 33.95], [1.18, 2.49, 33.95], [3.69, 2.39, 33.96], [1.39, 10.55, 33.95], [5.24, 9.29, 32.25], [5.4, 1.13, 32.22], [3.94, 2.43, 31.87], [1.16, 10.58, 31.81], [2.67, 0.93, 31.85], [2.46, 9.09, 31.83], [4.26, 2.58, 30.02], [0.82, 10.58, 29.99], [4.2, 10.65, 29.0], [0.51, 7.75, 28.55], [5.08, 9.3, 27.62], [5.15, 1.09, 27.67]], "largest_force_eV_per_A": 0.017}, "notes_on_the_results": {"warnings": ["ZnGa₂Se₄'s bare levels, and so the dipole, are those of its partly filled plane, and may be far from a real surface's. So may the line-up, where the crystals hardly bond.", "SrBi₂Ta₂O₉'s bare levels, and so the dipole, are those of its partly filled plane, and may be far from a real surface's. So may the line-up, where the crystals hardly bond.", "The joined cell has rearranged, moving an atom of Se in ZnGa₂Se₄ by 2.0 Å, and another search could end elsewhere."]}, "run_times": ["structure search with the learned potential PET-MAD and D3 (161 atoms): 662 s on 16 vCPUs (AMD EPYC).", "r²SCAN+rVV10 potentials and edges of a bulk crystal in our DFT code, 2 runs (7 to 28 atoms): 11 to 16 s each on 16 vCPUs (AMD EPYC).", "HSE06 band edges of a bulk crystal in our DFT code (7 atoms): 11 s on 16 vCPUs (AMD EPYC).", "HSE06 band edges of a bulk crystal in our DFT code (28 atoms): 33 s on 60 vCPUs (AMD EPYC).", "r²SCAN+rVV10 relaxation of a slab in our DFT code, 3 runs (49 to 161 atoms): 57 to 1,273 s each on 16 vCPUs (AMD EPYC).", "r²SCAN+rVV10 single point of a slab in our DFT code, 3 runs (49 to 161 atoms): 29 to 173 s each on 16 vCPUs (AMD EPYC)."]}